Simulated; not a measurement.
{"material": "I4/mmm Ba₂ZrS₄(001) on P-42m AgIn₅Se₈(001)", "family": "junctions of semiconductors and insulators", "design": {"substrate": "AgIn5Se8", "film": "Ba2ZrS4", "fit": 1}, "method": "One abrupt interface between two stoichiometric slabs in vacuum, at 0 K, with the film strained to the substrate. Indices are on the axes of each space group's standard setting. Each crystal was relaxed beforehand in r²SCAN+rVV10 in VASP. The learned potential PET-MAD ranked its faces and endings, and with D3 chose the arrangement, and but for magnetic metals and some other magnets set the film's thinning and inner displacements and each slab's far face, which DFT holds as they are. r²SCAN+rVV10 in our DFT code (PAW, 480 eV, dipole correction) relaxed up to 6 Å on each side of the interface, and the same atoms of each slab alone, for up to three pairs of endings. The values are those of the pair with the highest work of separation less the cost of its two cuts, which is the potential's less what the bare slabs gain in DFT. Band edges are those of the unstrained bulk crystals in HSE06, plus any spin–orbit shift from r²SCAN in VASP, lined up by the atoms' potentials in each slab's middle, and followed to the interface along any field there.", "check_against_measurements": {"summary": "The valence offsets were compared with published measurements on 103 pairs, whatever face was measured, and the conduction offsets on 40, many of them derived from measured gaps. They were 0.91 and 0.93 eV off (root mean square). Half of the valence offsets were within 0.38 eV, but 19 missed by over 1 eV, and the worst by 3.9 eV. Sorted afterwards, those with a face that is said to be made neutral by a partly filled plane, or with a warning of a field, did no better than predicting no change, and those with a gap of over 6 eV were about 1.2 eV off. The work and the dipole are unchecked. About a fifth of the library was added after this comparison: most of its magnets, ordered alloys and semimetals, every crystal of over 24 atoms, and those with Pr, Nd or a noble gas.", "properties": {"valence offset": {"bar": "missed, with a mean error in a change of 0.92 eV, against a bar of 0.35 and 1.76 for predicting no change", "least_change_taken_as_resolved": "0.95 eV"}, "conduction offset": {"bar": "missed, with a mean error in a change of 0.70 eV, against a bar of 0.35 and 1.42 for predicting no change", "least_change_taken_as_resolved": "0.95 eV"}}}, "known_limit": "Our DFT code often warns that a k-mesh, which is shifted off Γ, lacks the crystal's symmetry. For 107 bulk crystals with that warning, the HSE06 gaps were within 0.1 eV of VASP's. Its effect on the slabs is untested.", "warnings": ["Nothing tests how far the two crystals would react in time, or whether this interface could be grown. Other faces, endings or oxygen contents can give very different values."], "caution": "Some of these results are doubtful; see the notes after them.", "substrate": {"formula": "AgIn5Se8", "space_group": "P-42m", "lattice_lengths_A": [5.809, 5.809, 11.733], "face": "(001)", "cells_in_the_ending": 2, "outer_planes_before_relaxing": "Ag, Se₄ at 1.4 Å, In₄ at 2.9 Å", "on_the_relaxed_bare_face": "each element's outermost atom lies at a depth of 0.0 Å for Ag, 0.1 Å for Se and 1.7 Å for In", "hse06_gap_eV": 1.18, "r2scan_rvv10_gap_without_spin_orbit_coupling_eV": 0.64, "spin_orbit_coupling_included": true, "bare_ionisation_energy_eV": 6.03, "bare_electron_affinity_eV": 4.85}, "film": {"formula": "Ba2ZrS4", "space_group": "I4/mmm", "lattice_lengths_A": [4.958, 4.958, 15.764], "face": "(001)", "cells_in_the_ending": 1, "outer_planes_before_relaxing": "S, Ba at 0.3 Å, ZrS₂ at 2.6 Å", "on_the_relaxed_bare_face": "each element's outermost atom lies at a depth of 0.0 Å for S, 0.5 Å for Ba and 2.4 Å for Zr", "note": "The lattice lengths are the unstrained crystal's, and the bare levels the strained film's.", "hse06_gap_eV": 1.36, "r2scan_rvv10_gap_without_spin_orbit_coupling_eV": 0.9, "spin_orbit_coupling_included": true, "bare_ionisation_energy_eV": 5.04, "bare_electron_affinity_eV": 3.67}, "fit": "5 cells of Ba₂ZrS₄(001) on 4 of AgIn₅Se₈(001), with [120] along [010], in 135.0 Å² and 217 atoms; the film is strained by +4.8% and +4.8% in the plane and −2.2% along its normal", "values": {"valence_offset_eV": 0.19, "conduction_offset_eV": 0.37, "work_of_separation_J_per_m2": 0.48, "shortest_distance_across_A": 2.41, "interface_dipole_eV": -0.8, "alignment": "staggered (type II), with the lower conduction edge in AgIn₅Se₈ and the higher valence edge in Ba₂ZrS₄"}, "standard_errors": {}, "definitions": {"valence_offset_eV": "The film's valence edge less the substrate's.", "conduction_offset_eV": "The film's conduction edge less the substrate's.", "work_of_separation_J_per_m2": "The energy to part the interface into two relaxed slabs, with the film still strained.", "shortest_distance_across_A": "The shortest distance between an atom of the substrate and one of the film.", "interface_dipole_eV": "How far joining raises the film's levels against the substrate's, from where a common vacuum level puts them."}, "search": ["the learned potential PET-MAD, with D3's dispersion, relaxed 32 placings, and has a work of separation of 0.50 J/m² for this one", "AgIn₅Se₈(001) is made neutral by a partly filled outer plane, and ends, before relaxing and in 2 cells of its face, in Ag, Se₄ at 1.4 Å, In₄ at 2.9 Å", "Ba₂ZrS₄ ends, before relaxing and in one cell of its face, in S, Ba at 0.3 Å, ZrS₂ at 2.6 Å"], "other_endings": [], "bonding": "shortest distance across 2.41 Å (S–Ag, the film's atom first); contacts within 1.17 times their covalent radii and 0.7 Å of both atoms' shortest: S–Ag 1.5 per nm² at 2.41–2.42 Å, Ba–Se 3.7 per nm² at 3.42–3.84 Å", "structure": {"cell_A": [[0.0, 11.618, 0.0], [-11.618, 0.0, 0.0], [0.0, 0.0, 57.6]], "symbols": "Ag Se Se Se Se In In In In Se Se Se Se In In Se Se Se Se In In In In Se Se Se Se Ag Ag Se Se Se Se In In In In Se Se Se Se In In Se Se Se Se In In In In Se Se Se Se Ag Ag Se Se Se Se In In In In Se Se Se Se In In Se Se Se Se In In In In Se Se Se Se Ag Ag Se Se Se Se In In In In Se Se Se Se In In Se Se Se Se In In In In Se Se Se Se Ag S Ba Zr S S Ba S S Ba Zr S S Ba S S Ba Zr S S Ba S S Ba Zr S S Ba S S Ba Zr S S Ba S S Ba Zr S S Ba S S Ba Zr S S Ba S S Ba Zr S S Ba S S Ba Zr S S Ba S S Ba Zr S S Ba S S Ba Zr S S Ba S S Ba Zr S S Ba S S Ba Zr S S Ba S S Ba Zr S S Ba S S Ba Zr S S Ba S", "substrate_atoms": 112, "positions_from_the_learned_potential_A": [[-0.0, 0.0, 6.67], [-1.73, 1.73, 6.86], [-4.37, 4.37, 6.8], [-7.25, 1.46, 6.8], [-9.89, 4.08, 6.86], [-11.62, 2.91, 8.41], [-3.01, 11.6, 8.36], [-5.81, 2.91, 8.3], [-8.6, 0.02, 8.36], [-1.34, 4.53, 10.04], [-4.52, 1.35, 10.06], [-7.1, 4.46, 10.06], [-10.28, 1.29, 10.04], [-2.9, 2.9, 11.37], [-8.71, 2.9, 11.37], [-1.31, 1.31, 12.68], [-4.5, 4.5, 12.68], [-7.11, 1.31, 12.68], [-10.31, 4.5, 12.68], [-2.9, 0.0, 14.36], [0.0, 2.9, 14.36], [-8.71, 0.0, 14.36], [-5.81, 2.9, 14.36], [-1.6, 4.21, 15.87], [-4.21, 1.6, 15.87], [-7.41, 4.21, 15.87], [-10.02, 1.6, 15.87], [0.0, 0.0, 17.24], [-5.81, 0.0, 17.24], [-1.6, 1.6, 18.6], [-4.21, 4.21, 18.6], [-7.41, 1.6, 18.6], [-10.02, 4.21, 18.6], [0.0, 2.9, 20.11], [-2.9, 0.0, 20.11], [-5.81, 2.9, 20.11], [-8.71, 0.0, 20.11], [-1.31, 4.5, 21.8], [-4.5, 1.31, 21.8], [-7.11, 4.5, 21.8], [-10.31, 1.31, 21.8], [-2.9, 2.9, 23.1], [-8.71, 2.9, 23.1], [-1.32, 1.33, 24.4], [-4.46, 4.52, 24.45], [-7.18, 1.23, 24.41], [-10.27, 4.52, 24.41], [-2.83, 11.61, 26.11], [-0.0, 2.94, 26.06], [-8.87, 0.09, 26.13], [-5.79, 2.84, 25.98], [-1.36, 4.37, 27.67], [-4.1, 1.73, 27.58], [-7.48, 3.97, 27.53], [-10.34, 1.44, 27.65], [-5.43, 11.37, 28.54], [-0.0, 5.81, 6.67], [-1.73, 7.54, 6.86], [-4.37, 10.18, 6.8], [-7.25, 7.27, 6.8], [-9.89, 9.89, 6.86], [-11.62, 8.72, 8.41], [-3.01, 5.8, 8.36], [-5.81, 8.72, 8.3], [-8.6, 5.83, 8.36], [-1.34, 10.34, 10.04], [-4.52, 7.16, 10.06], [-7.1, 10.27, 10.06], [-10.28, 7.1, 10.04], [-2.9, 8.71, 11.37], [-8.71, 8.71, 11.37], [-1.31, 7.11, 12.68], [-4.5, 10.31, 12.68], [-7.11, 7.11, 12.68], [-10.31, 10.31, 12.68], [-2.9, 5.81, 14.36], [0.0, 8.71, 14.36], [-8.71, 5.81, 14.36], [-5.81, 8.71, 14.36], [-1.6, 10.02, 15.87], [-4.21, 7.41, 15.87], [-7.41, 10.02, 15.87], [-10.02, 7.41, 15.87], [0.0, 5.81, 17.24], [-5.81, 5.81, 17.24], [-1.6, 7.41, 18.6], [-4.21, 10.02, 18.6], [-7.41, 7.41, 18.6], [-10.02, 10.02, 18.6], [0.0, 8.71, 20.11], [-2.9, 5.81, 20.11], [-5.81, 8.71, 20.11], [-8.71, 5.81, 20.11], [-1.31, 10.31, 21.8], [-4.5, 7.11, 21.8], [-7.11, 10.31, 21.8], [-10.31, 7.11, 21.8], [-2.9, 8.71, 23.1], [-8.71, 8.71, 23.1], [-1.31, 7.17, 24.5], [-4.49, 10.32, 24.47], [-7.12, 7.11, 24.47], [-10.33, 10.21, 24.51], [-2.81, 5.74, 26.13], [-11.6, 8.66, 26.28], [-8.73, 5.79, 26.14], [-5.83, 8.73, 26.1], [-1.59, 10.07, 27.69], [-4.21, 7.38, 27.6], [-7.45, 10.08, 27.59], [-10.03, 7.26, 27.76], [-6.11, 5.99, 28.51], [-2.51, 3.69, 50.93], [-10.68, 4.87, 50.44], [-2.54, 3.71, 48.45], [-1.37, 6.03, 48.42], [-0.21, 2.54, 48.42], [-10.66, 4.86, 46.27], [-7.18, 6.02, 45.88], [-10.66, 4.87, 43.23], [-7.18, 6.03, 42.83], [-10.66, 4.87, 40.7], [-0.2, 2.54, 40.7], [-1.36, 6.03, 40.7], [-2.53, 3.7, 38.57], [-10.66, 4.86, 38.17], [-2.53, 3.7, 35.53], [-10.66, 4.87, 35.13], [-7.14, 6.05, 33.03], [-8.36, 3.73, 32.97], [-9.51, 7.23, 33.05], [-10.72, 5.33, 30.67], [-7.5, 6.21, 30.52], [-7.16, 6.02, 50.93], [-3.71, 7.19, 50.44], [-7.19, 6.03, 48.45], [-6.02, 8.35, 48.42], [-4.85, 4.86, 48.42], [-3.69, 7.19, 46.27], [-0.2, 8.35, 45.88], [-3.69, 7.19, 43.23], [-0.2, 8.35, 42.83], [-3.69, 7.19, 40.7], [-4.85, 4.86, 40.7], [-6.01, 8.35, 40.7], [-7.17, 6.03, 38.57], [-3.69, 7.18, 38.17], [-7.17, 6.03, 35.53], [-3.69, 7.19, 35.13], [-0.18, 8.37, 33.03], [-1.31, 6.0, 33.04], [-2.5, 9.51, 33.16], [-3.5, 7.26, 30.97], [-0.37, 8.3, 30.53], [-4.83, 10.66, 50.93], [-1.38, 0.22, 50.44], [-4.87, 10.68, 48.45], [-3.7, 1.38, 48.42], [-2.53, 9.51, 48.42], [-1.37, 0.22, 46.27], [-9.5, 1.38, 45.88], [-1.36, 0.22, 43.23], [-9.5, 1.38, 42.83], [-1.37, 0.22, 40.7], [-2.53, 9.51, 40.7], [-3.69, 1.38, 40.7], [-4.85, 10.67, 38.57], [-1.37, 0.21, 38.17], [-4.85, 10.67, 35.53], [-1.37, 0.22, 35.13], [-9.48, 1.42, 32.89], [-10.66, 10.69, 32.95], [-0.21, 2.52, 32.65], [-1.42, 11.45, 30.79], [-8.92, 1.08, 30.55], [-9.48, 1.37, 50.93], [-6.03, 2.54, 50.44], [-9.52, 1.39, 48.45], [-8.34, 3.7, 48.42], [-7.18, 0.22, 48.42], [-6.01, 2.54, 46.27], [-2.53, 3.7, 45.88], [-6.01, 2.54, 43.23], [-2.53, 3.7, 42.83], [-6.01, 2.54, 40.7], [-7.18, 0.22, 40.7], [-8.33, 3.71, 40.7], [-9.5, 1.38, 38.57], [-6.01, 2.54, 38.17], [-9.5, 1.38, 35.53], [-6.01, 2.54, 35.13], [-2.5, 3.7, 32.89], [-3.68, 1.38, 32.89], [-4.92, 4.89, 33.09], [-6.07, 2.76, 30.88], [-3.03, 4.04, 30.55], [-0.18, 8.34, 50.93], [-8.36, 9.51, 50.44], [-0.22, 8.36, 48.45], [-10.67, 10.67, 48.42], [-9.5, 7.19, 48.42], [-8.34, 9.51, 46.27], [-4.85, 10.67, 45.88], [-8.33, 9.51, 43.23], [-4.85, 10.68, 42.83], [-8.34, 9.51, 40.7], [-9.5, 7.19, 40.7], [-10.66, 10.68, 40.7], [-0.2, 8.35, 38.57], [-8.34, 9.51, 38.17], [-0.2, 8.35, 35.53], [-8.34, 9.51, 35.13], [-4.86, 10.71, 33.03], [-6.02, 8.36, 33.02], [-7.09, 0.2, 33.09], [-8.3, 9.5, 30.89], [-4.51, 10.33, 30.53]], "relaxed_positions_A": [[-0.0, 0.0, 6.67], [-1.73, 1.73, 6.86], [-4.37, 4.37, 6.8], [-7.25, 1.46, 6.8], [-9.89, 4.08, 6.86], [-11.62, 2.91, 8.41], [-3.01, 11.6, 8.36], [-5.81, 2.91, 8.3], [-8.6, 0.02, 8.36], [-1.34, 4.53, 10.04], [-4.52, 1.35, 10.06], [-7.1, 4.46, 10.06], [-10.28, 1.29, 10.04], [-2.9, 2.9, 11.37], [-8.71, 2.9, 11.37], [-1.31, 1.31, 12.68], [-4.5, 4.5, 12.68], [-7.11, 1.31, 12.68], [-10.31, 4.5, 12.68], [-2.9, 0.0, 14.36], [0.0, 2.9, 14.36], [-8.71, 0.0, 14.36], [-5.81, 2.9, 14.36], [-1.6, 4.21, 15.87], [-4.21, 1.6, 15.87], [-7.41, 4.21, 15.87], [-10.02, 1.6, 15.87], [0.0, 0.0, 17.24], [-5.81, 0.0, 17.24], [-1.6, 1.6, 18.6], [-4.21, 4.21, 18.6], [-7.41, 1.6, 18.6], [-10.02, 4.21, 18.6], [0.0, 2.9, 20.11], [-2.9, 0.0, 20.11], [-5.81, 2.9, 20.11], [-8.71, 0.0, 20.11], [-1.31, 4.5, 21.8], [-4.5, 1.31, 21.8], [-7.11, 4.5, 21.8], [-10.31, 1.31, 21.8], [-2.9, 2.9, 23.1], [-8.71, 2.9, 23.1], [-1.31, 1.31, 24.37], [-4.47, 4.53, 24.41], [-7.17, 1.23, 24.39], [-10.27, 4.53, 24.38], [-2.83, 11.61, 26.09], [0.01, 2.93, 26.04], [-8.86, 0.09, 26.11], [-5.8, 2.85, 25.96], [-1.37, 4.35, 27.64], [-4.11, 1.73, 27.55], [-7.43, 4.03, 27.53], [-10.32, 1.46, 27.65], [-5.43, 11.4, 28.56], [-0.0, 5.81, 6.67], [-1.73, 7.54, 6.86], [-4.37, 10.18, 6.8], [-7.25, 7.27, 6.8], [-9.89, 9.89, 6.86], [-11.62, 8.72, 8.41], [-3.01, 5.8, 8.36], [-5.81, 8.72, 8.3], [-8.6, 5.83, 8.36], [-1.34, 10.34, 10.04], [-4.52, 7.16, 10.06], [-7.1, 10.27, 10.06], [-10.28, 7.1, 10.04], [-2.9, 8.71, 11.37], [-8.71, 8.71, 11.37], [-1.31, 7.11, 12.68], [-4.5, 10.31, 12.68], [-7.11, 7.11, 12.68], [-10.31, 10.31, 12.68], [-2.9, 5.81, 14.36], [0.0, 8.71, 14.36], [-8.71, 5.81, 14.36], [-5.81, 8.71, 14.36], [-1.6, 10.02, 15.87], [-4.21, 7.41, 15.87], [-7.41, 10.02, 15.87], [-10.02, 7.41, 15.87], [0.0, 5.81, 17.24], [-5.81, 5.81, 17.24], [-1.6, 7.41, 18.6], [-4.21, 10.02, 18.6], [-7.41, 7.41, 18.6], [-10.02, 10.02, 18.6], [0.0, 8.71, 20.11], [-2.9, 5.81, 20.11], [-5.81, 8.71, 20.11], [-8.71, 5.81, 20.11], [-1.31, 10.31, 21.8], [-4.5, 7.11, 21.8], [-7.11, 10.31, 21.8], [-10.31, 7.11, 21.8], [-2.9, 8.71, 23.1], [-8.71, 8.71, 23.1], [-1.3, 7.17, 24.47], [-4.5, 10.32, 24.44], [-7.12, 7.11, 24.45], [-10.34, 10.21, 24.49], [-2.81, 5.74, 26.11], [-11.59, 8.66, 26.29], [-8.73, 5.79, 26.14], [-5.83, 8.73, 26.08], [-1.59, 10.07, 27.68], [-4.2, 7.38, 27.57], [-7.43, 10.1, 27.57], [-10.04, 7.25, 27.76], [-6.08, 6.07, 28.62], [-2.51, 3.7, 50.93], [-10.68, 4.87, 50.43], [-2.55, 3.72, 48.45], [-1.38, 6.03, 48.41], [-0.21, 2.55, 48.41], [-10.66, 4.87, 46.27], [-7.18, 6.03, 45.87], [-10.66, 4.87, 43.23], [-7.18, 6.04, 42.83], [-10.66, 4.87, 40.7], [-0.21, 2.55, 40.7], [-1.37, 6.04, 40.7], [-2.53, 3.71, 38.57], [-10.67, 4.87, 38.17], [-2.53, 3.71, 35.52], [-10.66, 4.87, 35.13], [-7.13, 6.06, 33.05], [-8.37, 3.74, 32.96], [-9.51, 7.24, 33.05], [-10.73, 5.31, 30.7], [-7.57, 6.19, 30.51], [-7.16, 6.02, 50.93], [-3.71, 7.2, 50.43], [-7.2, 6.04, 48.45], [-6.02, 8.36, 48.41], [-4.86, 4.87, 48.41], [-3.69, 7.2, 46.27], [-0.21, 8.35, 45.87], [-3.69, 7.2, 43.23], [-0.21, 8.36, 42.83], [-3.69, 7.2, 40.7], [-4.86, 4.87, 40.7], [-6.01, 8.36, 40.7], [-7.18, 6.03, 38.57], [-3.69, 7.19, 38.17], [-7.18, 6.03, 35.52], [-3.69, 7.2, 35.13], [-0.18, 8.39, 33.04], [-1.32, 6.01, 33.04], [-2.51, 9.52, 33.14], [-3.49, 7.27, 30.96], [-0.34, 8.32, 30.51], [-4.84, 10.67, 50.93], [-1.39, 0.23, 50.43], [-4.87, 10.69, 48.45], [-3.7, 1.39, 48.41], [-2.53, 9.52, 48.41], [-1.37, 0.22, 46.27], [-9.5, 1.38, 45.87], [-1.37, 0.23, 43.23], [-9.5, 1.39, 42.83], [-1.37, 0.23, 40.7], [-2.53, 9.52, 40.7], [-3.69, 1.39, 40.7], [-4.85, 10.68, 38.57], [-1.37, 0.22, 38.17], [-4.85, 10.68, 35.52], [-1.37, 0.23, 35.13], [-9.5, 1.43, 32.89], [-10.67, 10.7, 32.95], [-0.21, 2.54, 32.65], [-1.43, 11.46, 30.8], [-8.93, 1.09, 30.54], [-9.48, 1.38, 50.93], [-6.04, 2.55, 50.43], [-9.52, 1.39, 48.45], [-8.35, 3.71, 48.41], [-7.18, 0.22, 48.41], [-6.02, 2.55, 46.27], [-2.53, 3.71, 45.87], [-6.01, 2.55, 43.23], [-2.53, 3.71, 42.83], [-6.02, 2.55, 40.7], [-7.18, 0.22, 40.7], [-8.34, 3.71, 40.7], [-9.5, 1.39, 38.57], [-6.02, 2.54, 38.17], [-9.5, 1.39, 35.52], [-6.02, 2.55, 35.13], [-2.5, 3.71, 32.9], [-3.68, 1.38, 32.89], [-4.92, 4.9, 33.07], [-6.08, 2.74, 30.89], [-3.02, 4.05, 30.53], [-0.19, 8.35, 50.93], [-8.36, 9.52, 50.43], [-0.22, 8.37, 48.45], [-10.67, 10.68, 48.41], [-9.51, 7.2, 48.41], [-8.34, 9.52, 46.27], [-4.86, 10.68, 45.87], [-8.34, 9.52, 43.23], [-4.86, 10.68, 42.83], [-8.34, 9.52, 40.7], [-9.5, 7.2, 40.7], [-10.66, 10.68, 40.7], [-0.21, 8.36, 38.57], [-8.34, 9.52, 38.17], [-0.21, 8.36, 35.52], [-8.34, 9.52, 35.13], [-4.87, 10.73, 33.04], [-6.02, 8.36, 32.99], [-7.1, 0.21, 33.06], [-8.32, 9.5, 30.89], [-4.5, 10.33, 30.52]], "largest_force_eV_per_A": 0.042}, "notes_on_the_results": {"warnings": ["AgIn₅Se₈'s bare levels, and so the dipole, are those of its partly filled plane, and may be far from a real surface's. So may the line-up, where the crystals hardly bond.", "In the slab of Ba₂ZrS₄, the elements' potentials have shifted from the bulk's by amounts that differ by 0.47 eV, and their mean places its edges."]}, "run_times": ["structure search with the learned potential PET-MAD and D3 (217 atoms): 391 s on 16 vCPUs (AMD EPYC).", "r²SCAN+rVV10 potentials and edges of a bulk crystal in our DFT code, 2 runs (7 to 14 atoms): 7 s each on 16 vCPUs (AMD EPYC).", "HSE06 band edges of a bulk crystal in our DFT code, 2 runs (7 to 14 atoms): 10 to 17 s each on 16 vCPUs (AMD EPYC).", "r²SCAN+rVV10 relaxation of a slab in our DFT code, 3 runs (105 to 217 atoms): 122 to 1,400 s each on 16 vCPUs (AMD EPYC).", "r²SCAN+rVV10 single point of a slab in our DFT code, 3 runs (105 to 217 atoms): 47 to 458 s each on 16 vCPUs (AMD EPYC)."]}